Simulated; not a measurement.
{"formula": "Y3CmV4O16", "space_group": "C222", "property": "orbital make-up of the electronic states", "method": {"name": "r²SCAN, with Löwdin's projections of the states", "program": "our DFT code", "known_error": "In our tests on 61 crystals, our DFT code and VASP agreed within 0.05 eV on a centre and 1 point on a share nine times in ten, but another choice of orbitals often changes a share by 10 to 60% of itself, and typically moves a centre by 0.1 eV, or by 0.3 for an early metal's d and 0.7 for a metal's p."}, "notes": ["Our DFT code projects the states on free atoms' orbitals, made orthogonal by Löwdin's method, and our own script averages over energy, so counts and shares are approximate.", "A shell's centre is the mean energy of the middle 80% of its filled states, over all its element's atoms, and its marks are the means around their 10% and 90% points. Its count includes its share of the bonds, so a formally empty shell has one too.", "What a shell has below the lowest energy that is counted, as in the 2s bands of N, O and F, is left out, so its count can be short.", "Energies are from the valence-band top, and states are counted down to −12 eV. A shell may have gaps between its marks, so its centre is a mean and needn't be a level. Weight in a distant band can pull a mark far out, and the centre too.", "In reality the 5f states of Cm are much changed by spin–orbit coupling and by correlation, which are left out, so their figures are only a rough guide.", "The shares of the highest filled and the lowest empty state are means over any states that are degenerate with them. Those within 0.3 eV can differ, since a flatter band nearby can outweigh that state.", "The rest of the states lies in shells that aren't named, such as most elements' outer s, or in no orbital, as between the atoms. Most metals' empty p shells aren't projected on, so their neighbours' counts and shares take in part of that weight.", "The d shells of Y and Cm are wide enough to take in part of the neighbours' states, so their weight in the filled states can be too high.", "The remaining notes are on the crystal's structure and ground state.", "Nearly all the compounds of Cm from which the hull is built are copies of like elements' compounds, so a missing competing phase is likelier than usual.", "The gap in r²SCAN is typically 20 to 30% too narrow, by our tests.", "With spin–orbit coupling a gap in r²SCAN is usually too narrow, so it needn't be nearer the real one than the gap without.", "r²SCAN can choose the wrong magnetic order, or give one to a crystal that really has none."], "caution": "The crystal's structure or ground state is in some doubt; see the notes after the results.", "structure": {"cell": {"a": 6.316, "b": 10.136, "c": 10.149}, "sites": [["Y", "2a", 0, 0, 0], ["Y", "4k", 0.25, 0.25, 0.2475], ["Cm", "2c", 0.5, 0, 0.5], ["V", "2b", 0, 0.5, 0], ["V", "2d", 0, 0, 0.5], ["V", "4k", 0.25, 0.25, 0.755], ["O", "8l", 0.0758, 0.3401, 0.6634], ["O", "8l", 0.0762, 0.1578, 0.8453], ["O", "8l", 0.1691, 0.0931, 0.4071], ["O", "8l", 0.1728, 0.4084, 0.0917]], "relaxed_in": "r²SCAN", "starting_structure": "a guess, made by putting other elements into another crystal's structure, with its cell estimated from like compounds, by learned potentials and a fit to DFT's volumes"}, "values": {"filled_shells": {"Y 4d": {"electrons_per_atom": 1.1, "centre_eV": -3.33, "lower_mark_eV": -4.5, "upper_mark_eV": -1.8}, "Cm 6d": {"electrons_per_atom": 1.1, "centre_eV": -3.37, "lower_mark_eV": -4.5, "upper_mark_eV": -1.7}, "Cm 5f": {"electrons_per_atom": 7.1, "centre_eV": -0.41, "lower_mark_eV": -2.1, "upper_mark_eV": -0.1}, "V 3d": {"electrons_per_atom": 2.9, "centre_eV": -3.79, "lower_mark_eV": -4.6, "upper_mark_eV": -2.6}, "O 2p": {"electrons_per_atom": 4.8, "centre_eV": -2.73, "lower_mark_eV": -4.4, "upper_mark_eV": -1.2}}, "shares_within_0.3_eV_of_the_valence_band_top_percent": {"Cm 5f": 79, "O 2p": 18, "V 3d": 2, "Cm 6d": 1, "the rest": 1}, "shares_within_0.3_eV_of_the_conduction_band_bottom_percent": {"V 3d": 69, "Y 4d": 14, "O 2p": 12, "Cm 6d": 4, "the rest": 1}, "shares_of_the_highest_filled_state_percent": {"Cm 5f": 74, "O 2p": 22, "V 3d": 2, "Cm 6d": 1, "the rest": 1}, "shares_of_the_lowest_empty_state_percent": {"V 3d": 70, "Y 4d": 16, "O 2p": 7, "Cm 6d": 6}, "other_spins_edge_below_the_valence_band_top_eV": 0.8, "other_spins_edge_above_the_conduction_band_bottom_eV": 0.05, "top_and_bottom_have_opposite_spins": false}, "ground_state": {"method": "r²SCAN", "program": "our DFT code", "energy_above_hull_meV_per_atom": 2, "magnetic_order": "ferromagnetic", "kind_of_order_is_decided_in_this_method": false}, "notes_on_the_results": {"notes": ["The remaining notes are on the crystal's structure and ground state.", "The magnetic order is undecided, since the lowest states are too close to rank with confidence.", "The gap depends on the order: in r²SCAN and on the same k-points, another state, with opposed spins and no net moment, has a gap that is 0.09 eV wider."]}, "run_times": {"this_property": ["Our DFT code, r²SCAN single point with density of states (24 atoms, 75 k-points, 726-point k-mesh for the density of states, spin-polarised): 5.0 min on 16 vCPUs (Intel Xeon)."]}}